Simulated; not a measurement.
{"formula": "Pd5AlSn", "space_group": "P4/mmm", "property": "orbital make-up of the electronic states", "method": {"name": "r²SCAN, with Löwdin's projections of the states", "program": "our DFT code", "known_error": "In our tests on 61 crystals, our DFT code and VASP agreed within 0.05 eV on a centre and 1 point on a share nine times in ten, but another choice of orbitals often changes a share by 10 to 60% of itself, and typically moves a centre by 0.1 eV, or by 0.3 for an early metal's d and 0.7 for a metal's p."}, "notes": ["Our DFT code projects the states on free atoms' orbitals, made orthogonal by Löwdin's method, and our own script averages over energy, so counts and shares are approximate.", "A shell's centre is the mean energy of the middle 80% of its filled states, over all its element's atoms, and its marks are the means around their 10% and 90% points. Its count includes its share of the bonds, so a formally empty shell has one too.", "Energies are from the Fermi level, and states are counted down to −12 eV, or −17 for Al 3p, Sn 5s and Sn 5p. A shell may have gaps between its marks, so its centre is a mean and needn't be a level. Weight in a distant band can pull a mark far out, and the centre too.", "Densities of states are of both spins, and are converged to about 5%, except beside narrow peaks and in dips. Those at the Fermi level are averaged over about 0.1 eV, so beside a steep edge they take in its tail.", "The rest of the states lies in shells that aren't named, such as most elements' outer s, or in no orbital, as between the atoms. Most metals' empty p shells aren't projected on, so their neighbours' counts and shares take in part of that weight.", "These states are calculated without spin–orbit coupling, which would split Sn 5p."], "structure": {"cell": {"a": 3.984, "c": 7.257}, "sites": [["Pd", "1a", 0, 0, 0], ["Pd", "4i", 0, 0.5, 0.2535], ["Al", "1c", 0.5, 0.5, 0], ["Sn", "1b", 0, 0, 0.5]], "relaxed_in": "r²SCAN", "starting_structure": "a guess, made by putting other elements into a known structure and scaling its cell"}, "values": {"filled_shells": {"Pd 4d": {"electrons_per_atom": 9.4, "centre_eV": -2.71, "lower_mark_eV": -4.6, "upper_mark_eV": -0.9}, "Al 3p": {"electrons_per_atom": 1.9, "centre_eV": -3.78, "lower_mark_eV": -5.5, "upper_mark_eV": -1.1}, "Sn 5s": {"electrons_per_atom": 1.4, "centre_eV": -7.68, "lower_mark_eV": -9.0, "upper_mark_eV": -2.3}, "Sn 5p": {"electrons_per_atom": 2.5, "centre_eV": -3.11, "lower_mark_eV": -5.3, "upper_mark_eV": -0.5}}, "states_at_the_fermi_level_per_eV_per_atom": 0.28, "mean_states_per_eV_per_atom_in_ranges_from_the_fermi_level": {"−1.5 to 0 eV": 1.04, "−0.3 to 0 eV": 0.54, "0 to 0.3 eV": 0.21, "0 to 1.5 eV": 0.23}, "shares_at_the_fermi_level_percent": {"Pd 4d": 50, "Sn 5p": 20, "Al 3p": 8, "Sn 5s": 2, "the rest": 20}, "states_at_the_fermi_level_per_eV_per_atom_of_its_element": {"Pd 4d": 0.2, "Al 3p": 0.15, "Sn 5s": 0.042, "Sn 5p": 0.39}}, "ground_state": {"method": "r²SCAN", "program": "our DFT code", "energy_above_hull_meV_per_atom": 85, "magnetic_order": "none"}, "notes_on_the_results": {"notes": ["Within 1.5 eV of the Fermi level the density of states, per eV and atom and averaged over about 0.1 eV, is highest (1.93) at the lower end of that range. Within 1.5 eV of the Fermi level it is lowest (0.15) at +0.55 eV."]}, "run_times": {"this_property": ["Our DFT code, r²SCAN single point with density of states (7 atoms, 405 k-points, 2,601-point k-mesh for the density of states): 30 s on 4 vCPUs (AMD EPYC)."]}}